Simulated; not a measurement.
{"material": "amorphous Si₄₈La₂₇Ta₂₀Al₅ oxide", "family": "silicate, aluminate and oxynitride glasses", "design": {"Al": 5, "Mg": 0, "Sr": 0, "La": 27, "Y": 0, "Sc": 0, "Ta": 20, "Ti": 0, "nitrogen": 0}, "nominal_atomic_percent": {"Si": 16.33, "La": 9.18, "Ta": 6.8, "Al": 1.7, "O": 65.99}, "method": "One small cell of this glass, which a learned potential quenched from the melt. r²SCAN in the DFT code relaxed the atoms without spin, in a cell whose volume the potential had set, and HSE06 was run on the result. A gap lies between a cell's highest filled and lowest empty levels at Γ, so tail and defect states count. The formation energy is from the elements' crystals and O₂ and N₂ molecules, with no correction. The quench is many orders of magnitude faster than any real melt's, and the glass has no hydrogen or pores, so a deposited film may be denser or lighter. This composition may crystallise or unmix when it is really melted.", "check_against_measurements": "None of these values has been checked against measurements.", "atoms_in_the_cell": {"Al": 1, "La": 8, "O": 52, "Si": 13, "Ta": 5}, "shows_crystalline_order": false, "formation_energy_ev_per_atom": -3.199, "r2scan_gap_ev": 4.514, "hse06_gap_ev": 5.662, "relaxation": {"converged": true, "steps": 11, "energy_change_ev": -0.164, "largest_force_left_ev_per_angstrom": 0.022}, "structure_from_the_learned_potential": {"cubic_cell_side_angstrom": 10.537, "positions_angstrom": {"Al": [[3.441, 5.426, 2.469]], "La": [[1.382, 8.188, 2.182], [7.095, 1.379, 1.146], [7.321, 8.344, 1.744], [8.257, 4.869, 9.138], [9.854, 1.801, 7.129], [4.506, 3.457, 9.35], [3.101, 0.175, 6.411], [10.051, 4.054, 2.724]], "O": [[6.561, 3.759, 0.284], [4.956, 6.943, 5.13], [5.935, 1.424, 9.626], [5.107, 9.833, 7.399], [10.442, 6.432, 2.99], [9.826, 4.189, 7.324], [3.071, 6.892, 3.357], [8.933, 0.035, 5.181], [0.761, 0.044, 6.019], [5.702, 9.866, 0.916], [7.612, 2.455, 7.752], [3.205, 8.71, 1.061], [5.978, 4.956, 8.288], [3.188, 1.869, 4.719], [0.536, 0.065, 0.821], [8.525, 10.039, 0.484], [2.025, 5.273, 9.235], [7.296, 10.527, 3.096], [9.721, 1.307, 9.354], [0.629, 7.135, 0.013], [6.398, 4.617, 5.532], [3.105, 4.067, 3.547], [1.513, 5.517, 6.615], [10.351, 9.302, 9.229], [7.438, 6.126, 0.809], [1.823, 2.468, 6.913], [9.481, 1.869, 1.962], [0.67, 3.987, 4.951], [5.489, 2.482, 3.161], [8.677, 2.989, 4.576], [8.192, 7.613, 3.695], [3.741, 6.586, 7.693], [3.741, 0.359, 2.397], [0.332, 10.43, 3.323], [7.394, 4.253, 2.729], [1.32, 7.599, 8.104], [10.36, 4.596, 0.255], [1.475, 2.13, 2.452], [5.018, 8.576, 2.981], [5.068, 5.42, 1.853], [6.454, 7.43, 7.283], [6.659, 1.353, 5.374], [3.934, 4.414, 6.379], [7.507, 10.047, 7.684], [6.648, 9.249, 5.355], [9.331, 6.818, 8.713], [2.098, 5.504, 1.341], [10.515, 8.371, 4.711], [4.626, 1.94, 7.448], [3.193, 9.033, 4.838], [3.762, 2.866, 0.958], [9.583, 6.026, 5.442]], "Si": [[6.555, 4.914, 1.453], [0.027, 4.955, 6.138], [4.09, 7.891, 4.181], [9.591, 7.095, 4.215], [1.114, 5.52, 0.079], [6.45, 8.997, 6.962], [9.85, 10.499, 10.201], [4.38, 9.537, 1.75], [2.2, 6.271, 7.91], [0.023, 7.73, 9.095], [0.319, 1.048, 2.124], [10.409, 9.982, 4.844], [7.348, 0.007, 4.686]], "Ta": [[2.561, 3.488, 5.542], [6.31, 1.131, 7.839], [5.313, 5.878, 6.72], [3.561, 2.233, 2.675], [6.864, 3.21, 4.434]]}}, "structure_relaxed_by_dft": {"cubic_cell_side_angstrom": 10.537, "positions_angstrom": {"Al": [[3.452, 5.43, 2.452]], "La": [[1.358, 8.202, 2.196], [7.12, 1.318, 1.161], [7.292, 8.254, 1.777], [8.263, 4.893, 9.137], [9.782, 1.743, 7.171], [4.523, 3.446, 9.352], [3.098, 0.196, 6.387], [10.073, 4.042, 2.712]], "O": [[6.562, 3.704, 0.294], [4.924, 6.917, 5.11], [5.909, 1.396, 9.659], [5.091, 9.86, 7.37], [10.384, 6.431, 2.998], [9.835, 4.141, 7.325], [3.055, 6.906, 3.334], [8.912, 0.057, 5.165], [0.724, 0.063, 6.022], [5.718, 9.819, 0.876], [7.578, 2.434, 7.735], [3.166, 8.79, 1.091], [5.983, 4.981, 8.285], [3.226, 1.901, 4.75], [0.559, 0.067, 0.823], [8.575, 9.924, 0.549], [2.014, 5.306, 9.233], [7.289, 10.513, 3.083], [9.615, 1.278, 9.43], [0.628, 7.163, 10.537], [6.433, 4.62, 5.552], [3.118, 4.077, 3.535], [1.516, 5.487, 6.632], [10.371, 9.33, 9.202], [7.455, 6.066, 0.776], [1.842, 2.485, 6.938], [9.488, 1.85, 1.968], [0.676, 3.984, 4.95], [5.516, 2.527, 3.112], [8.694, 3.03, 4.585], [8.144, 7.578, 3.764], [3.75, 6.569, 7.662], [3.847, 0.406, 2.407], [0.329, 10.418, 3.324], [7.426, 4.253, 2.727], [1.354, 7.627, 8.086], [10.358, 4.619, 0.251], [1.49, 2.108, 2.47], [5.02, 8.559, 2.957], [5.093, 5.413, 1.849], [6.429, 7.438, 7.254], [6.656, 1.4, 5.307], [3.965, 4.4, 6.352], [7.497, 10.05, 7.688], [6.619, 9.289, 5.35], [9.365, 6.834, 8.669], [2.096, 5.522, 1.334], [10.493, 8.376, 4.712], [4.62, 1.935, 7.476], [3.2, 9.05, 4.813], [3.722, 2.92, 0.965], [9.591, 6.032, 5.483]], "Si": [[6.566, 4.878, 1.439], [0.024, 4.934, 6.148], [4.083, 7.894, 4.156], [9.563, 7.091, 4.241], [1.109, 5.551, 0.072], [6.434, 9.019, 6.95], [9.847, 10.461, 10.244], [4.402, 9.555, 1.747], [2.205, 6.271, 7.896], [0.05, 7.751, 9.071], [0.331, 1.036, 2.131], [10.388, 9.989, 4.842], [7.33, 0.03, 4.665]], "Ta": [[2.554, 3.489, 5.565], [6.272, 1.111, 7.886], [5.335, 5.875, 6.705], [3.608, 2.275, 2.679], [6.895, 3.232, 4.423]]}}, "run_times": ["a learned potential's quench at 7 K/ps in LAMMPS, 4 melts to a run, 4 runs (397 atoms): 3,616 to 3,675 s each on 4 vCPUs (AMD EPYC).", "a learned potential's quench of 6 small cells in LAMMPS (80 atoms): 272 s on 4 vCPUs (AMD EPYC).", "r²SCAN relaxation, 6 runs (79 to 80 atoms): 74 to 108 s each on 16 vCPUs (AMD EPYC).", "r²SCAN single point, 6 runs (79 to 80 atoms): 10 to 20 s each on 16 vCPUs (AMD EPYC, Intel Xeon).", "HSE06 single point, 6 runs (79 to 80 atoms): 22 to 63 s each on 16 vCPUs (AMD EPYC, Intel Xeon)."]}